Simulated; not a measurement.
{"material": "R-3m Bi₂Se₃(0001) on Fm-3m GeTe(111)", "family": "junctions of semiconductors and insulators", "design": {"substrate": "GeTe Fm-3m", "film": "Bi2Se3", "fit": 1}, "method": "One abrupt interface between two stoichiometric slabs in vacuum, at 0 K, with the film strained to the substrate. Indices are on the axes of each space group's standard setting. Each crystal was relaxed beforehand in r²SCAN+rVV10 in VASP. The learned potential PET-MAD ranked its faces and endings, and with D3 chose the arrangement, and but for magnetic metals and some other magnets set the film's thinning and inner displacements and each slab's far face, which DFT holds as they are. r²SCAN+rVV10 in our DFT code (PAW, 480 eV, dipole correction) relaxed up to 6 Å on each side of the interface, and the same atoms of each slab alone, for up to three pairs of endings. The values are those of the pair with the highest work of separation less the cost of its two cuts, which is the potential's less what the bare slabs gain in DFT. Band edges are those of the unstrained bulk crystals in HSE06, plus any spin–orbit shift, lined up by the atoms' potentials in each slab's middle, and followed to the interface along any field there. The spin–orbit shifts of GeTe and Bi₂Se₃ are HSE06's own, on that build. They're how far the whole zone's edges move, against the mean potential, when the coupling is turned on.", "check_against_measurements": {"summary": "The valence offsets were compared with published measurements on 103 pairs, whatever face was measured, and the conduction offsets on 40, many of them derived from measured gaps. They were 0.91 and 0.93 eV off (root mean square). Half of the valence offsets were within 0.38 eV, but 19 missed by over 1 eV, and the worst by 3.9 eV. Sorted afterwards, those with a face that is said to be made neutral by a partly filled plane, or with a warning of a field, did no better than predicting no change, and those with a gap of over 6 eV were about 1.2 eV off. The work and the dipole are unchecked. About a fifth of the library was added after this comparison: most of its magnets, ordered alloys and semimetals, every crystal of over 24 atoms, and those with Pr, Nd or a noble gas.", "properties": {"valence offset": {"bar": "missed, with a mean error in a change of 0.92 eV, against a bar of 0.35 and 1.76 for predicting no change", "least_change_taken_as_resolved": "0.95 eV"}, "conduction offset": {"bar": "missed, with a mean error in a change of 0.70 eV, against a bar of 0.35 and 1.42 for predicting no change", "least_change_taken_as_resolved": "0.95 eV"}}}, "known_limit": "Our DFT code often warns that a k-mesh, which is shifted off Γ, lacks the crystal's symmetry. For 107 bulk crystals with that warning, the HSE06 gaps were within 0.1 eV of VASP's. Its effect on the slabs is untested.", "warnings": ["Nothing tests how far the two crystals would react in time, or whether this interface could be grown. Other faces, endings or oxygen contents can give very different values."], "caution": "Some of these results are doubtful; see the notes after them.", "substrate": {"formula": "GeTe", "space_group": "Fm-3m", "lattice_lengths_A": [5.945, 5.945, 5.945], "face": "(111)", "cells_in_the_ending": 2, "outer_planes_before_relaxing": "Ge, Te₂ at 1.7 Å", "on_the_relaxed_bare_face": "each element's outermost atom lies at a depth of 0.0 Å for Ge and 1.3 Å for Te", "hse06_gap_eV": 0.26, "r2scan_rvv10_gap_without_spin_orbit_coupling_eV": 0.12, "spin_orbit_coupling_included": true, "bare_ionisation_energy_eV": 4.43, "bare_electron_affinity_eV": 4.17}, "film": {"formula": "Bi2Se3", "space_group": "R-3m", "lattice_lengths_A": [4.148, 4.148, 29.205], "face": "(0001)", "cells_in_the_ending": 1, "outer_planes_before_relaxing": "Se, Bi at 1.6 Å", "on_the_relaxed_bare_face": "each element's outermost atom lies at a depth of 0.0 Å for Se and 1.5 Å for Bi", "note": "The lattice lengths are the unstrained crystal's, and the bare levels the strained film's.", "hse06_gap_eV": null, "r2scan_rvv10_gap_without_spin_orbit_coupling_eV": 0.57, "spin_orbit_coupling_included": true, "bare_ionisation_energy_eV": null, "bare_electron_affinity_eV": null}, "fit": "2 cells of Bi₂Se₃(0001) on 2 of GeTe(111), with [1-210] along [10-1], in 30.6 Å² and 58 atoms; the film is strained by +1.4% and +1.4% in the plane and −1.2% along its normal", "values": {"valence_offset_eV": null, "conduction_offset_eV": null, "work_of_separation_J_per_m2": 0.42, "shortest_distance_across_A": 3.15, "interface_dipole_eV": null, "alignment": null}, "standard_errors": {"valence_offset_eV": null, "conduction_offset_eV": null, "interface_dipole_eV": null}, "definitions": {"valence_offset_eV": "The film's valence edge less the substrate's.", "conduction_offset_eV": "The film's conduction edge less the substrate's.", "work_of_separation_J_per_m2": "The energy to part the interface into two relaxed slabs, with the film still strained.", "shortest_distance_across_A": "The shortest distance between an atom of the substrate and one of the film.", "interface_dipole_eV": "How far joining raises the film's levels against the substrate's, from where a common vacuum level puts them.", "standard_errors": "Rough allowances for tied endings, a field in a slab, charge in r²SCAN's bands or a semimetal's gap on the k-mesh. They aren't statistical, and leave out the method's own error."}, "search": ["the learned potential PET-MAD, with D3's dispersion, relaxed 32 placings, and has a work of separation of 0.50 J/m² for this one", "GeTe(111) is made neutral by a partly filled outer plane, and ends, before relaxing and in 2 cells of its face, in Ge, Te₂ at 1.7 Å", "Bi₂Se₃ ends, before relaxing and in one cell of its face, in Se, Bi at 1.6 Å"], "other_endings": [], "bonding": "shortest distance across 3.15 Å (Se–Ge, the film's atom first); contacts within 1.17 times their covalent radii and 0.7 Å of both atoms' shortest: none", "structure": {"cell_A": [[4.204, 0.0, 0.0], [0.0, 7.281, 0.0], [0.0, 0.0, 64.8]], "symbols": "Ge Te Te Ge Ge Te Te Ge Ge Te Te Ge Ge Te Te Ge Ge Te Te Ge Ge Te Te Ge Ge Te Te Ge Se Bi Se Bi Se Se Bi Se Bi Se Se Bi Se Bi Se Se Bi Se Bi Se Se Bi Se Bi Se Se Bi Se Bi Se", "substrate_atoms": 28, "positions_from_the_learned_potential_A": [[2.12, 6.06, 6.57], [0.01, 4.82, 7.94], [2.11, 1.15, 7.96], [0.01, 0.04, 9.49], [2.11, 3.71, 10.01], [2.1, 6.01, 11.56], [0.0, 2.41, 11.47], [2.1, 1.21, 13.24], [4.2, 4.85, 13.24], [0.0, 7.28, 14.96], [2.1, 3.64, 14.96], [0.0, 2.43, 16.67], [2.1, 6.07, 16.67], [2.1, 1.21, 18.39], [4.2, 4.85, 18.39], [2.1, 3.64, 20.11], [0.0, 7.28, 20.11], [0.0, 2.43, 21.82], [2.1, 6.07, 21.82], [0.0, 4.85, 23.54], [2.1, 1.21, 23.54], [2.1, 3.69, 25.19], [4.2, 7.28, 25.25], [2.12, 6.0, 26.78], [4.19, 2.38, 27.29], [4.19, 4.92, 28.75], [2.09, 1.23, 28.8], [2.1, 3.64, 30.16], [4.19, 0.07, 58.23], [4.19, 4.92, 56.72], [2.09, 6.14, 54.8], [2.09, 3.71, 52.91], [4.19, 4.92, 51.38], [2.08, 6.14, 48.66], [2.09, 3.71, 47.13], [4.19, 4.92, 45.21], [2.09, 6.14, 43.3], [2.09, 3.71, 41.77], [4.19, 4.93, 39.04], [2.09, 6.14, 37.51], [2.09, 3.71, 35.61], [4.18, 4.94, 33.72], [2.08, 6.15, 32.18], [2.09, 3.71, 58.23], [2.09, 1.28, 56.72], [4.19, 2.49, 54.8], [4.19, 0.07, 52.91], [2.09, 1.28, 51.38], [4.19, 2.5, 48.66], [4.19, 0.07, 47.13], [2.09, 1.28, 45.21], [4.19, 2.5, 43.3], [4.19, 0.07, 41.77], [2.08, 1.29, 39.04], [4.19, 2.5, 37.51], [4.19, 0.08, 35.6], [2.09, 1.27, 33.73], [4.18, 2.5, 32.19]], "relaxed_positions_A": [[2.12, 6.06, 6.57], [0.01, 4.82, 7.94], [2.11, 1.15, 7.96], [0.01, 0.04, 9.49], [2.11, 3.71, 10.01], [2.1, 6.01, 11.56], [0.0, 2.41, 11.47], [2.1, 1.21, 13.24], [4.2, 4.85, 13.24], [0.0, 7.28, 14.96], [2.1, 3.64, 14.96], [0.0, 2.43, 16.67], [2.1, 6.07, 16.67], [2.1, 1.21, 18.39], [4.2, 4.85, 18.39], [2.1, 3.64, 20.11], [0.0, 7.28, 20.11], [0.0, 2.43, 21.82], [2.1, 6.07, 21.82], [0.0, 4.85, 23.54], [2.1, 1.21, 23.54], [2.1, 3.67, 25.23], [4.2, 7.32, 25.26], [2.1, 6.02, 26.75], [4.2, 2.39, 27.22], [4.2, 4.92, 28.71], [2.1, 1.24, 28.77], [2.1, 3.64, 30.05], [4.2, 0.08, 58.2], [4.2, 4.93, 56.69], [2.1, 6.15, 54.77], [2.1, 3.72, 52.88], [4.2, 4.93, 51.35], [2.09, 6.15, 48.63], [2.09, 3.72, 47.1], [4.2, 4.94, 45.18], [2.1, 6.15, 43.27], [2.09, 3.72, 41.74], [4.19, 4.94, 39.01], [2.09, 6.15, 37.48], [2.09, 3.72, 35.57], [4.19, 4.94, 33.67], [2.09, 6.14, 32.12], [2.09, 3.72, 58.2], [2.09, 1.29, 56.69], [4.2, 2.5, 54.77], [4.2, 0.08, 52.88], [2.09, 1.29, 51.35], [4.19, 2.51, 48.63], [4.19, 0.08, 47.1], [2.09, 1.29, 45.18], [4.2, 2.51, 43.27], [4.2, 0.08, 41.74], [2.09, 1.3, 39.01], [4.19, 2.51, 37.48], [4.19, 0.08, 35.57], [2.09, 1.28, 33.65], [4.19, 2.5, 32.12]], "largest_force_eV_per_A": 0.034}, "notes_on_the_results": {"warnings": ["GeTe's bare levels, and so the dipole, are those of its partly filled plane, and may be far from a real surface's. So may the line-up, where the crystals hardly bond.", "Spin–orbit coupling may close or invert GeTe's gap, so its edges may be out by a few tenths of an eV.", "Over the whole zone, and with spin–orbit coupling, HSE06 leaves Bi₂Se₃ next to no gap, so it has no band edges to line up.", "The comparison with measurements had no search of the whole zone, and took every spin–orbit shift from r²SCAN, so it doesn't test how the edges of GeTe are found here."], "why_null": "Values of valence_offset_eV, conduction_offset_eV, interface_dipole_eV, alignment, hse06_gap_eV, bare_ionisation_energy_eV and bare_electron_affinity_eV that aren't known to be sound are left out."}, "run_times": ["structure search with the learned potential PET-MAD and D3 (58 atoms): 117 s on 16 vCPUs (Intel Xeon).", "r²SCAN+rVV10 potentials and edges of a bulk crystal in our DFT code, 2 runs (2 to 5 atoms): 3 to 10 s each on 16 vCPUs (AMD EPYC, Intel Xeon).", "HSE06 band edges of a bulk crystal in our DFT code, 2 runs (2 to 5 atoms): 5 to 9 s each on 16 vCPUs (AMD EPYC).", "r²SCAN+rVV10 relaxation of a slab in our DFT code, 3 runs (28 to 58 atoms): 49 to 127 s each on 16 vCPUs (Intel Xeon).", "r²SCAN+rVV10 single point of a slab in our DFT code, 3 runs (28 to 58 atoms): 28 to 130 s each on 16 vCPUs (Intel Xeon).", "HSE06 band edges of GeTe, at listed points and over the zone, in our DFT code (2 atoms): 10 s on 16 vCPUs (AMD EPYC).", "HSE06 band edges of GeTe over the zone, without and with spin–orbit coupling, each started from r²SCAN, in our DFT code (2 atoms): 27 s on 16 vCPUs (Intel Xeon).", "HSE06 band edges of Bi₂Se₃, at listed points and over the zone, in our DFT code (5 atoms): 15 s on 16 vCPUs (AMD EPYC).", "HSE06 band edges of Bi₂Se₃ over the zone, without and with spin–orbit coupling, each started from r²SCAN, in our DFT code (5 atoms): 351 s on 16 vCPUs (Intel Xeon)."]}